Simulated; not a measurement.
{"formula": "Cm5Re2O12", "space_group": "C2/m", "property": "magnetic ground state among collinear orders", "method": {"name": "r²SCAN", "program": "dft", "known_error": "On compounds of Ce, Yb and the actinides in our tests, it told rightly whether a magnet has a net moment or is an antiferromagnet in 29 of 41, and gave moments to 30 of 43 that have no magnetic order."}, "notes": ["The moments are spins alone, and a site's is that within a sphere whose radius is about 0.4 of its atom's shortest bond. That holds only a third to three quarters of a 4d or 5d ion's spin.", "A label such as Cm1 counts that element's sites, in the structure's order.", "The values with spin–orbit coupling rest on a further run, with no atom moved and the spins started along c. All the others leave it out.", "Nearly all the compounds of Cm from which the hull is built are copies of like elements' compounds, so a missing competing phase is likelier than usual.", "The magnetic orders were compared without spin–orbit coupling, which is strong on Re, and can change which is lowest."], "caution": "Some of these results are doubtful; see the notes after them.", "values": {"magnetic_order": "antiferromagnetic", "kind_of_order_is_decided_in_this_method": false, "net_moment_μB_per_formula_unit": 0.0, "site_moments_μB": {"Cm1": [6.36, -6.36], "Cm2": [6.36, -6.36], "Cm3": [6.36, -6.36], "Re": [0.51, -0.51], "O4": [0.06, -0.06]}, "with_spin_orbit": {"sizes_of_spin_moments_μB": {"Cm": 6.17, "Re": 0.48}}, "without_it_on_the_same_k_points": {"sizes_of_spin_moments_μB": {"Cm": 6.36, "Re": 0.51}}, "list_of_orders": [{"order": "the ground state's order (spins opposed in all of the Re–Re pairs at 2.42 Å, all of the Cm3–Re pairs at 3.48 Å, all of the Cm2–Re pairs at 3.49 Å, half of the Cm2–Cm2 pairs at 3.64 Å, all of the Cm1–Cm2 pairs at 3.73 Å, half of the Cm3–Re pairs at 3.99 Å, half of the Cm1–Re pairs at 4.06 Å and none of the Cm2–Cm3 pairs at 4.62 Å)", "energy_meV_per_magnetic_atom": -10.4}, {"order": "spins opposed in none of the Re–Re pairs at 2.42 Å, all of the Cm3–Re pairs at 3.48 Å, half of the Cm2–Re pairs at 3.49 Å, all of the Cm2–Cm2 pairs at 3.64 Å, half of the Cm1–Cm2 pairs at 3.73 Å, all of the Cm3–Re pairs at 3.99 Å, none of the Cm1–Re pairs at 4.06 Å and half of the Cm2–Cm3 pairs at 4.62 Å (0.2 μB on Re)", "energy_meV_per_magnetic_atom": -9.2}, {"order": "spins opposed in none of the Re–Re pairs at 2.42 Å, all of the Cm3–Re pairs at 3.48 Å, all of the Cm2–Re pairs at 3.49 Å, all of the Cm2–Cm2 pairs at 3.64 Å, none of the Cm1–Cm2 pairs at 3.73 Å, none of the Cm3–Re pairs at 3.99 Å, none of the Cm1–Re pairs at 4.06 Å and none of the Cm2–Cm3 pairs at 4.62 Å (0.2 μB on Re)", "energy_meV_per_magnetic_atom": -9.0}, {"order": "spins opposed in none of the Re–Re pairs at 2.42 Å, none of the Cm3–Re pairs at 3.48 Å, all of the Cm2–Re pairs at 3.49 Å, all of the Cm2–Cm2 pairs at 3.64 Å, all of the Cm1–Cm2 pairs at 3.73 Å, all of the Cm3–Re pairs at 3.99 Å, all of the Cm1–Re pairs at 4.06 Å and all of the Cm2–Cm3 pairs at 4.62 Å (0.2 μB on Re)", "energy_meV_per_magnetic_atom": -5.8}, {"order": "parallel spins (0.2 μB on Re)", "energy_meV_per_magnetic_atom": 0}]}, "structure": {"cell": {"a": 12.774, "b": 5.713, "c": 7.74, "beta": 107.87}, "sites": [["Cm", "2a", 0, 0, 0], ["Cm", "4i", 0.3064, 0, 0.1439], ["Cm", "4i", 0.3129, 0, 0.67], ["Re", "4h", 0, 0.2154, 0.5], ["O", "4i", 0.0005, 0, 0.7005], ["O", "4i", 0.499, 0, 0.3323], ["O", "8j", 0.1555, 0.2522, 0.0766], ["O", "8j", 0.1602, 0.2482, 0.5796]], "relaxed_in": "r²SCAN", "starting_structure": "a guess, made by putting other elements into another crystal's structure, with its cell estimated from like compounds, by learned potentials and a fit to DFT's volumes"}, "ground_state": {"method": "r²SCAN", "program": "dft", "energy_above_hull_meV_per_atom": 6}, "notes_on_the_results": {"notes": ["By their coarse meshes of k-points, the list's energies can be several meV off.", "The magnetic order is undecided, since the lowest states are too close to rank with confidence. One of them has a net moment of 6.0 μB per formula unit, and the values are for another. Spins are opposed in all of the Re–Re pairs at 2.46 Å and in none at 3.25 Å. The pairs that O bridges at over 140° are Cm–O–Re at 4.06 Å (142°), half opposed; and Cm–O–Cm at 4.63 Å (145°), all parallel.", "This is the lowest state found from 32 collinear starts. The list's distances and energies, per Cm or Re atom, are from rougher runs with fewer k-points, on the structure relaxed from parallel spins. With the two compared states relaxed and with the full k-points, this state lies 13.0 meV per Cm or Re atom below parallel spins. The list leaves out further states, from −7.5 up.", "The ground state's band edges weren't searched for again with spin–orbit coupling, so its gap with that may be too wide.", "Without a U, the gap in r²SCAN of a compound with moments on an open d shell can be several times too narrow."]}}